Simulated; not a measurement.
{"formula": "Ca2Cu7Zn3", "space_group": "P2/m", "property": "plasma frequency and Fermi velocity", "method": {"name": "r²SCAN", "program": "The DFT code and BoltzTraP2 26.3.1", "known_error": "In our tests on 28 metals, its plasma frequencies missed the measured ones by 13% in the median and were mostly too high, most of all in the magnets Fe and FeSn, at 1.7 and 2.6 times the measured."}, "notes": ["BoltzTraP2 interpolated the bands from 6204 irreducible k-points. The sums over the Fermi surface are at 300 K, without spin–orbit coupling. The plasma frequency is Drude's, unscreened. All electrons are taken to have one mean free path λ, which isn't calculated. Correlations that make electrons heavier are left out."], "structure": {"cell": {"a": 5.107, "b": 4.064, "c": 8.893, "beta": 90.55}, "sites": [["Ca", "2m", 0.2502, 0, 0.247], ["Cu", "1b", 0, 0.5, 0], ["Cu", "1e", 0.5, 0.5, 0], ["Cu", "1f", 0, 0.5, 0.5], ["Cu", "2m", 0.2448, 0, 0.5816], ["Cu", "2m", 0.2513, 0, 0.9192], ["Zn", "1h", 0.5, 0.5, 0.5], ["Zn", "2n", 0.2429, 0.5, 0.753]], "relaxed_in": "r²SCAN", "starting_structure": "a guess, made by putting other elements into another crystal's structure, and relaxing or resizing it with learned potentials"}, "values": {"plasma_frequency_eV": 6.4, "rms_fermi_velocity_1e5_m_per_s": 7.48, "resistivity_times_mean_free_path_1e-16_ohm_m2": 10.0, "lowest_plasma_frequency_eV": 5.2, "highest_plasma_frequency_eV": 7.94, "resistivity_times_mean_free_path_along_best_axis_1e-16_ohm_m2": 6.77, "resistivity_times_mean_free_path_along_worst_axis_1e-16_ohm_m2": 14.2}, "ground_state": {"method": "r²SCAN", "program": "dft", "energy_above_hull_meV_per_atom": 0, "magnetic_order": "none"}, "notes_on_the_results": {"notes": ["The plasma frequency is 7.94 eV along b, 5.73 at 16° from c and 5.20 at 16° from the normal to the bc plane, with a root mean square of 6.40. On their own k-mesh, these sums have 0.43 states per eV and atom at the Fermi level.", "The resistivity times λ is 6.77 × 10⁻¹⁶ Ω m² along b, 12.4 along [10−1] and 14.2 at 29° from the normal to the bc plane, with a harmonic mean of 10.0."]}, "run_times": {"this_property": ["r²SCAN single point with band energies, 17 runs (12 atoms, 252 k-points): from 17 s (bands at 320 k-points) to 34 s (bands at 886 k-points) on 16 vCPUs (AMD EPYC), summing to 8.0 min.", "BoltzTraP2, band interpolation and Boltzmann transport, 4 runs (12 atoms, 7 bands): from 7 s (116 irreducible k-points) to 38 s (2,227 irreducible k-points) on 4 vCPUs (AMD EPYC), summing to 65 s.", "BoltzTraP2, band interpolation and Boltzmann transport (12 atoms, 7 bands, 6,204 irreducible k-points): 2.1 min on 32 vCPUs (AMD EPYC).", "Together these used 3.3 vCPU-hours."]}}